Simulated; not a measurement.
{"formula": "Sr2Ca3Sb4", "space_group": "P2_1/c", "property": "orbital make-up of the electronic states", "method": {"name": "r²SCAN+rVV10, with Löwdin's projections of the states", "program": "our DFT code", "known_error": "In our tests on 61 crystals, our DFT code and VASP agreed within 0.05 eV on a centre and 1 point on a share nine times in ten, but another choice of orbitals often changes a share by 10 to 60% of itself, and typically moves a centre by 0.1 eV, or by 0.3 for an early metal's d and 0.7 for a metal's p."}, "notes": ["Our DFT code projects the states on free atoms' orbitals, made orthogonal by Löwdin's method, and our own script averages over energy, so counts and shares are approximate.", "A shell's centre is the mean energy of the middle 80% of its filled states, over all its element's atoms, and its marks are the means around their 10% and 90% points. Its count includes its share of the bonds, so a formally empty shell has one too.", "Energies are from the valence-band top, and states are counted down to −17 eV. A shell may have gaps between its marks, so its centre is a mean and needn't be a level. Weight in a distant band can pull a mark far out, and the centre too.", "The shares of the highest filled and the lowest empty state are means over any states that are degenerate with them. Those within 0.3 eV can differ, since a flatter band nearby can outweigh that state.", "The rest of the states lies in shells that aren't named, such as most elements' outer s, or in no orbital, as between the atoms. Most metals' empty p shells aren't projected on, so their neighbours' counts and shares take in part of that weight.", "The empty d shells of Sr and Ca are projected on for the shares, and not for the counts.", "The d shells of Sr and Ca are wide enough to take in part of the neighbours' states, so their weight in the filled states can be too high.", "These states are calculated without spin–orbit coupling, which would split Sb 5p."], "caution": "The crystal's structure or ground state is in some doubt; see the notes after the results.", "structure": {"cell": {"a": 8.905, "b": 8.387, "c": 8.32, "beta": 112.99}, "sites": [["Sr", "4e", 0.3175, 0.186, 0.4519], ["Ca", "2a", 0, 0, 0], ["Ca", "4e", 0.277, 0.6522, 0.2826], ["Sb", "4e", 0.0053, 0.1234, 0.623], ["Sb", "4e", 0.4012, 0.5405, 0.6766]], "relaxed_in": "r²SCAN+rVV10", "starting_structure": "a guess, made by putting other elements into another crystal's structure, and relaxing or resizing it with learned potentials"}, "values": {"filled_shells": {"Sb 5s": {"electrons_per_atom": 1.8, "centre_eV": -8.7, "lower_mark_eV": -10.4, "upper_mark_eV": -7.3}, "Sb 5p": {"electrons_per_atom": 4.7, "centre_eV": -1.85, "lower_mark_eV": -3.5, "upper_mark_eV": -0.6}}, "shares_within_0.3_eV_of_the_valence_band_top_percent": {"Sb 5p": 71, "Ca 3d": 14, "Sr 4d": 10, "Sb 5s": 1, "the rest": 3}, "shares_within_0.3_eV_of_the_conduction_band_bottom_percent": {"Sb 5p": 44, "Ca 3d": 27, "Sr 4d": 12, "Sb 5s": 6, "the rest": 10}, "shares_of_the_highest_filled_state_percent": {"Sb 5p": 76, "Ca 3d": 14, "Sr 4d": 5, "Sb 5s": 1, "the rest": 4}, "shares_of_the_lowest_empty_state_percent": {"Sb 5p": 42, "Ca 3d": 25, "Sr 4d": 13, "Sb 5s": 8, "the rest": 12}}, "ground_state": {"method": "r²SCAN+rVV10", "program": "our DFT code", "energy_above_hull_meV_per_atom": 0, "magnetic_order": "none"}, "notes_on_the_results": {"notes": ["The remaining notes are on the crystal's structure and ground state.", "In r²SCAN+rVV10, a gap as narrow as this crystal's is often half the real one, or less."]}, "run_times": {"this_property": ["Our DFT code, r²SCAN+rVV10 single point with density of states, 2 runs (18 atoms, 4×4×4 k-mesh, 392-point k-mesh for the density of states): 78 to 92 s each on 16 vCPUs (AMD EPYC).", "Of these, the runs added for the analysis of the shells (methods run: r²SCAN+rVV10) used 25 vCPU-minutes.", "Of these, the runs added for the analysis of the band edges (methods run: r²SCAN+rVV10) used 21 vCPU-minutes.", "A calculation may also rest on runs that weren't added for it."]}}